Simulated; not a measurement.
{"material": "Fd-3m HfW₂(111) on P6₃mc BeO(0001)A", "family": "metals on semiconductors and insulators", "design": {"substrate": "BeO", "film": "HfW2", "fit": 1}, "method": "One abrupt interface between two stoichiometric slabs in vacuum, at 0 K, with the film strained to the substrate. Indices are on the axes of each space group's standard setting. Each crystal was relaxed beforehand in r²SCAN+rVV10 in VASP. The learned potential PET-MAD ranked its faces and endings, and with D3 chose the arrangement, and but for magnetic metals and some other magnets set the film's thinning and inner displacements and each slab's far face, which DFT holds as they are. r²SCAN+rVV10 in our DFT code (PAW, 480 eV, dipole correction) relaxed up to 6 Å on each side of the interface, and the same atoms of each slab alone, for up to three pairs of endings. The values are those of the pair with the highest work of separation less the cost of its two cuts, which is the potential's less what the bare slabs gain in DFT. Band edges are those of the unstrained bulk crystals in HSE06, plus any spin–orbit shift from r²SCAN in VASP, lined up by the atoms' potentials in each slab's middle, and followed to the interface along any field there.", "check_against_measurements": {"summary": "The barriers were compared with published measurements on 249 pairs, whatever face was measured and with a pair's two barriers related by its measured gap, and were 0.45 eV off for electrons and 0.53 for holes (root mean square), with the largest misses on wide gaps. Their differences between two substrates under one metal beat predicting none, though for electrons only narrowly without the gaps of over 5 eV, but those between two metals on one substrate didn't: they were 0.44 eV off against 0.38, though 70% of those measured at 0.2 eV or more had the right sign. The works were compared with those of 62 pairs, mostly from liquid drops on ceramics or glass and then raised by 28% (the median by which the solid metals' calculated surface energies exceed their liquids' measured surface tensions), and were 0.76 J/m² too high on average, most of all on nitrides, SiC and diamond, and their differences were worse than predicting none (1.04 against 0.54 J/m²). The dipole is unchecked. Where two metals' barriers were calculated to differ by 0.65 eV or more, the measured difference was typically a third of that, so a ranking of metals is the calculation's, and may not hold in real contacts. The 25 electron barriers that were calculated at 0.6 eV or less, with 1.5 eV or more for holes, were 0.5 eV too low on average. About a fifth of the library was added after this comparison: most of its magnets, ordered alloys and semimetals, every crystal of over 24 atoms, and those with Pr, Nd or a noble gas. Eleven electron barriers with those metals, seven of them Cr's, were then 0.77 eV off, or 0.43 without Cr on BN, which was 2.2 eV too low. Three more were stopped unfinished.", "properties": {"electron barrier": {"bar": "missed, with an error in a change of substrate of 0.63 eV, against a bar of 0.40 and 1.31 for predicting no change", "least_change_taken_as_resolved": "0.65 eV"}, "hole barrier": {"bar": "missed, with an error in a change of substrate of 0.80 eV, against a bar of 0.40 and 1.71 for predicting no change", "least_change_taken_as_resolved": "0.8 eV"}}, "failed": {"a barrier's change between two metals on one substrate": "an error of 0.44 eV, against a bar of 0.40 and 0.38 for predicting no change", "work of separation": "an error in a change of 1.04 J/m², against a bar of 0.45 and 0.54 for predicting no change"}}, "known_limit": "Against measurements of liquid metals on crystals with a gap, this method's works of separation did worse than predicting no change. They are those of ideal, clean faces, and can be many times the measured ones, above all on diamond, SiC and nitrides.", "warnings": ["Nothing tests how far the two crystals would react in time, or whether this interface could be grown. Other faces, endings or oxygen contents can give very different values."], "caution": "Some of these results are doubtful; see the notes after them.", "substrate": {"formula": "BeO", "space_group": "P6_3mc", "lattice_lengths_A": [2.689, 2.689, 4.366], "face": "(0001)A", "cells_in_the_ending": 4, "outer_planes_before_relaxing": "Be₃, O₄ at 0.5 Å, Be₄ at 2.2 Å, O₄ at 2.7 Å", "on_the_relaxed_bare_face": "each element's outermost atom lies at a depth of 0.0 Å for Be and 0.2 Å for O", "hse06_gap_eV": 9.59, "r2scan_rvv10_gap_without_spin_orbit_coupling_eV": 8.51, "spin_orbit_coupling_included": false, "bare_ionisation_energy_eV": 7.41, "bare_electron_affinity_eV": -2.18}, "film": {"formula": "HfW2", "space_group": "Fd-3m", "lattice_lengths_A": [7.558, 7.558, 7.558], "face": "(111)", "cells_in_the_ending": 1, "outer_planes_before_relaxing": "Hf, W at 0.5 Å, Hf at 1.1 Å, W₃ at 2.7 Å", "on_the_relaxed_bare_face": "each element's outermost atom lies at a depth of 0.0 Å for Hf and 0.4 Å for W", "note": "The lattice lengths are the unstrained crystal's, and the bare levels the strained film's.", "bare_work_function_eV": 3.71}, "fit": "1 cell of HfW₂(111) on 4 of BeO(0001)A, with [1-10] along [11-20], in 25.0 Å² and 90 atoms; the film is strained by +0.6% and +0.6% in the plane and −0.3% along its normal", "values": {"electron_barrier_eV": 4.89, "hole_barrier_eV": 4.71, "work_of_separation_J_per_m2": 3.16, "shortest_distance_across_A": 2.29, "interface_dipole_eV": 1.01}, "standard_errors": {"electron_barrier_eV": 0.17, "hole_barrier_eV": 0.17, "interface_dipole_eV": 0.17}, "definitions": {"electron_barrier_eV": "The substrate's conduction edge less the Fermi level.", "hole_barrier_eV": "The Fermi level less the substrate's valence edge.", "work_of_separation_J_per_m2": "The energy to part the interface into two relaxed slabs, with the film still strained.", "shortest_distance_across_A": "The shortest distance between an atom of the substrate and one of the film.", "interface_dipole_eV": "How far joining raises the film's levels against the substrate's, from where a common vacuum level puts them.", "standard_errors": "Rough allowances for tied endings, a field in a slab, charge in r²SCAN's bands or a semimetal's gap on the k-mesh. They aren't statistical, and leave out the method's own error."}, "search": ["the learned potential PET-MAD, with D3's dispersion, relaxed 96 placings of 6 pairs of endings, and has a work of separation of 3.45 J/m² for this one", "BeO(0001)A is made neutral by a partly filled outer plane, and ends, before relaxing and in 4 cells of its face, in Be₃, O₄ at 0.5 Å, Be₄ at 2.2 Å, O₄ at 2.7 Å", "HfW₂ ends, before relaxing and in one cell of its face, in Hf, W at 0.5 Å, Hf at 1.1 Å, W₃ at 2.7 Å"], "other_endings": ["in the same DFT with HfW₂ ending in Hf, W₃ at 1.6 Å, which ranks 0.62 J/m² behind: electron barrier 5.34 eV, hole barrier 4.25 eV, dipole −0.15 eV and work of separation 2.83 J/m², with a bare work function of 3.01 eV for HfW₂ and Hf–O nearest across (its joined cell's furthest atom, of O, moved 0.07 Å; less sure, for a field in a slab and states deep in a bare slab's gap)", "in the same DFT with BeO ending in O, Be₄ at 1.7 Å, O₄ at 2.2 Å and HfW₂ ending in W₃, Hf at 1.6 Å, W at 2.2 Å, Hf at 2.7 Å, which ranks 0.67 J/m² behind: electron barrier 4.32 eV, hole barrier 5.28 eV, dipole +0.50 eV and work of separation 2.95 J/m², with a bare ionisation energy of 9.86 eV for BeO, a bare work function of 5.08 eV for HfW₂ and W–O nearest across (its joined cell's furthest atom, of O, moved 0.22 Å; less sure, for a field in a slab, states deep in a bare slab's gap and a rearranged bare slab)"], "bonding": "shortest distance across 2.29 Å (Hf–O, the film's atom first); contacts within 1.17 times their covalent radii and 0.7 Å of both atoms' shortest: Hf–O 12.0 per nm² at 2.29 Å, W–O 4.0 per nm² at 2.44 Å, W–Be 12.0 per nm² at 2.53–2.54 Å, Hf–Be 35.9 per nm² at 2.95–2.98 Å", "structure": {"cell_A": [[5.377, 0.0, 0.0], [-2.689, 4.657, 0.0], [0.0, 0.0, 44.8]], "symbols": "Be O O O O Be Be Be Be O O O O Be Be Be Be O O O O Be Be Be Be O O O O Be Be Be Be O O O O Be Be Be Be O O O O Be Be Be Be O O O O Be Be Be Be O O O O Be Be Be Be O O O O Be Be Be W W W Hf W Hf W W W Hf W Hf W W W Hf W Hf", "substrate_atoms": 72, "positions_from_the_learned_potential_A": [[-1.34, 2.33, 6.78], [4.03, 0.87, 7.34], [2.77, 3.06, 7.34], [1.34, 0.78, 7.5], [-0.08, 3.06, 7.34], [1.34, 3.88, 7.73], [2.6, 1.5, 7.99], [-1.34, 3.99, 7.99], [0.09, 1.5, 7.99], [1.34, 3.88, 9.48], [2.69, 1.55, 9.6], [-1.35, 3.88, 9.6], [-0.0, 1.55, 9.61], [4.03, 0.77, 10.1], [2.68, 3.11, 10.1], [1.34, 0.78, 10.14], [0.01, 3.11, 10.1], [4.03, 0.78, 11.75], [2.69, 3.1, 11.75], [1.34, 0.78, 11.75], [-0.0, 3.1, 11.75], [1.34, 3.88, 12.29], [2.69, 1.55, 12.29], [-1.34, 3.88, 12.29], [-0.0, 1.55, 12.29], [1.34, 3.88, 13.94], [2.69, 1.55, 13.94], [-1.34, 3.88, 13.94], [-0.0, 1.55, 13.94], [4.03, 0.78, 14.47], [2.69, 3.1, 14.47], [1.34, 0.78, 14.47], [-0.0, 3.1, 14.47], [4.03, 0.78, 16.12], [2.69, 3.1, 16.12], [1.34, 0.78, 16.12], [-0.0, 3.1, 16.12], [1.34, 3.88, 16.65], [2.69, 1.55, 16.65], [-1.34, 3.88, 16.65], [-0.0, 1.55, 16.65], [1.34, 3.88, 18.3], [2.69, 1.55, 18.3], [-1.34, 3.88, 18.3], [-0.0, 1.55, 18.3], [4.03, 0.78, 18.84], [2.69, 3.1, 18.84], [1.34, 0.78, 18.84], [-0.0, 3.1, 18.84], [4.03, 0.78, 20.49], [2.69, 3.1, 20.49], [1.34, 0.78, 20.49], [-0.0, 3.1, 20.49], [1.34, 3.88, 21.02], [2.69, 1.55, 21.02], [-1.34, 3.88, 21.02], [-0.0, 1.55, 21.02], [1.34, 3.88, 22.67], [2.69, 1.55, 22.69], [-1.35, 3.88, 22.69], [0.0, 1.55, 22.69], [4.03, 0.75, 23.2], [2.67, 3.12, 23.2], [1.34, 0.78, 23.14], [0.02, 3.12, 23.2], [4.03, 0.8, 24.85], [2.71, 3.09, 24.85], [1.34, 0.77, 24.9], [-0.02, 3.09, 24.85], [2.72, 1.57, 25.28], [-1.35, 3.84, 25.28], [-0.03, 1.57, 25.28], [2.67, 1.53, 38.02], [-1.34, 3.9, 38.02], [0.03, 1.53, 38.02], [1.35, 3.88, 36.56], [-1.34, 2.33, 35.93], [1.35, 0.77, 35.43], [0.0, 3.1, 33.77], [4.03, 0.77, 33.77], [2.69, 3.1, 33.77], [1.35, 0.78, 32.13], [1.35, 3.88, 31.58], [-1.34, 2.33, 31.07], [0.0, 0.0, 29.39], [1.35, 2.34, 29.39], [0.01, 4.66, 29.39], [-1.34, 2.33, 27.92], [1.34, 0.77, 27.28], [1.34, 3.88, 26.48]], "relaxed_positions_A": [[-1.34, 2.33, 6.78], [4.03, 0.87, 7.34], [2.77, 3.06, 7.34], [1.34, 0.78, 7.5], [-0.08, 3.06, 7.34], [1.34, 3.88, 7.73], [2.6, 1.5, 7.99], [-1.34, 3.99, 7.99], [0.09, 1.5, 7.99], [1.34, 3.88, 9.48], [2.69, 1.55, 9.6], [-1.35, 3.88, 9.6], [-0.0, 1.55, 9.61], [4.03, 0.77, 10.1], [2.68, 3.11, 10.1], [1.34, 0.78, 10.14], [0.01, 3.11, 10.1], [4.03, 0.78, 11.75], [2.69, 3.1, 11.75], [1.34, 0.78, 11.75], [0.0, 3.1, 11.75], [1.34, 3.88, 12.29], [2.69, 1.55, 12.29], [-1.34, 3.88, 12.29], [0.0, 1.55, 12.29], [1.34, 3.88, 13.94], [2.69, 1.55, 13.94], [-1.34, 3.88, 13.94], [0.0, 1.55, 13.94], [4.03, 0.78, 14.47], [2.69, 3.1, 14.47], [1.34, 0.78, 14.47], [0.0, 3.1, 14.47], [4.03, 0.78, 16.12], [2.69, 3.1, 16.12], [1.34, 0.78, 16.12], [0.0, 3.1, 16.12], [1.34, 3.88, 16.65], [2.69, 1.55, 16.65], [-1.34, 3.88, 16.65], [0.0, 1.55, 16.65], [1.34, 3.88, 18.3], [2.69, 1.55, 18.3], [-1.34, 3.88, 18.3], [0.0, 1.55, 18.3], [4.03, 0.78, 18.84], [2.69, 3.1, 18.84], [1.34, 0.78, 18.84], [0.0, 3.1, 18.84], [4.03, 0.78, 20.49], [2.69, 3.1, 20.49], [1.34, 0.78, 20.49], [0.0, 3.1, 20.49], [1.34, 3.88, 21.02], [2.69, 1.55, 21.02], [-1.34, 3.88, 21.02], [0.0, 1.55, 21.02], [1.34, 3.88, 22.66], [2.69, 1.55, 22.67], [-1.34, 3.88, 22.67], [0.0, 1.55, 22.67], [4.03, 0.76, 23.22], [2.67, 3.11, 23.22], [1.34, 0.78, 23.16], [0.02, 3.11, 23.22], [4.03, 0.8, 24.84], [2.71, 3.09, 24.85], [1.34, 0.78, 24.84], [-0.02, 3.09, 24.84], [2.71, 1.57, 25.3], [-1.34, 3.85, 25.3], [-0.03, 1.57, 25.3], [2.67, 1.53, 37.99], [-1.34, 3.9, 37.98], [0.03, 1.53, 37.98], [1.35, 3.88, 36.52], [-1.34, 2.33, 35.89], [1.35, 0.77, 35.39], [0.0, 3.1, 33.73], [4.03, 0.77, 33.73], [2.69, 3.1, 33.73], [1.35, 0.78, 32.1], [1.34, 3.88, 31.54], [-1.34, 2.33, 31.02], [-0.0, -0.0, 29.37], [1.35, 2.33, 29.37], [0.01, 4.65, 29.37], [-1.34, 2.33, 27.86], [1.34, 0.78, 27.28], [1.35, 3.88, 26.51]], "largest_force_eV_per_A": 0.066}, "notes_on_the_results": {"warnings": ["The slab of BeO carries a field, by which its levels are put 1.13 eV higher at the interface than in its middle. The values are less sure for that.", "Alone, the slab of BeO has states deep in its gap, as a face that isn't fully reconstructed does. Its bare levels, the dipole and the work may therefore be far from a real surface's, and so may the line-up where the crystals hardly bond."]}, "run_times": ["structure search with the learned potential PET-MAD and D3 (90 atoms): 318 s on 16 vCPUs (AMD EPYC).", "r²SCAN+rVV10 potentials and edges of a bulk crystal in our DFT code (4 atoms): 3 s on 16 vCPUs (AMD EPYC).", "HSE06 band edges of a bulk crystal in our DFT code (4 atoms): 4 s on 16 vCPUs (AMD EPYC).", "r²SCAN+rVV10 relaxation of a slab in our DFT code, 2 runs (90 atoms): 334 to 472 s each on 16 vCPUs (AMD EPYC).", "r²SCAN+rVV10 single point of a slab in our DFT code, 8 runs (18 to 90 atoms): 21 to 213 s each on 16 vCPUs (AMD EPYC, Intel Xeon).", "r²SCAN+rVV10 relaxation of a slab in our DFT code, 6 runs (18 to 90 atoms): 35 to 119 s each on 16 vCPUs (AMD EPYC, Intel Xeon)."]}